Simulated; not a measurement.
{"reaction": "MoCp(CO)(NO) + SiH2Cl2 → Mo(SiH2Cl)CpCl(CO)(NO)", "what": "Oxidative addition in the gas: the metal inserts into the Si–Cl bond of SiH2Cl2.", "abbreviations": {"Cp": "cyclopentadienyl, C5H5"}, "about": "One reaction of two uncharged molecules in the gas. The first is a precursor for atomic layer or chemical vapour deposition, a fragment of one or the product of its earlier exchanges, and the other a co-reactant, etchant, by-product or radical that it may meet. Such reactions run where doses overlap, and are only analogues of those on a surface. The reaction was listed by rule, so the same pair may react faster in another way, and its molecules may never have been made. Each is taken as a monomer, though some, such as BH3 and many of Al's, dimerise. Formulas show which atoms are joined, and no multiple bonds.", "method": {"program": "PySCF 2.15.1, in Gaussian basis sets with density fitting. Elements beyond Kr have scalar-relativistic core potentials, and lighter ones no relativity.", "search": "The learned potential OrbMol-v2 searched each molecule's shapes, conformers and spins. It sought the path from random guesses with the bonds half made, and by drawing the free molecules together, and followed each saddle down on both sides. Isomers of one complex are taken to interconvert freely.", "structures": "The lowest few forms of each molecule and the lowest path's saddles were relaxed in ωB97X-D3(BJ), in def2-TZVP with def2-SVP on C and H. So were that path's intermediates, and the reactants' complex and the deepest one where the potential binds them by over 34 kJ/mol, in one whole spin. That functional also gave the harmonic vibrations (by finite differences), the dipoles, the Mayer bond orders and the Hirshfeld charges, whose free atoms are spherical, spin-restricted Hartree–Fock ones. A structure that is marked as repeated is ωB97X-V's instead, as are its vibrations.", "energies": "Single points on those structures in def2-TZVPD, with no counterpoise correction. ωB97M-V is the main method, and each molecule has the spin that is lowest in it. Open shells are unrestricted, and so is a singlet saddle, pair's complex or molecule with a partly filled d shell, where ωB97X-D3(BJ) finds that lower. Those states were tested for stability only in that functional, from which the others start. The d⁰ molecules of Cr, Ru and Os were tested too, unless a doubt says otherwise, but are taken as open shells only where all four functionals prefer that by 8 kJ/mol or more, since exact exchange favours it. Other singlet molecules are restricted and untested. r²SCAN has no exact exchange, and usually puts barriers too low. Spin–orbit coupling is left out, but for the levels of free O, OH and halogen atoms, which are from separate first-order PBE0 runs in our DFT code.", "thermal_terms": "Ideal gases at 1 bar, of rigid rotors with unscaled harmonic vibrations, each in one conformer. The entropy of modes under about 100 cm⁻¹ is damped by Grimme's formula. All the methods share these terms.", "rates": "Transition-state theory from the free reactants over each saddle, with Eckart's tunnelling. That is in series with their meeting, as hard spheres 5 Å across, and with the products' parting, by detailed balance with such a meeting (or for a single product, with its falling apart at kT/h). They're forward rates, in the limit of high pressure, with any complex in a steady state. An error of 10 kJ/mol changes one eightfold at 300 °C. The shared entropies' error can be tenfold too, and isn't in the spread."}, "known_errors": ["Against measurements on small molecules, ωB97M-V missed three of our five marks. Its reaction enthalpies are off by 7 kJ/mol on average (8%) in 27 cases with no transition metal, which passed, and by 20 (24%) in 14 with one, which missed. Its 16 rates of abstraction are off threefold on average, which passed. Its 12 other rates are off twentyfold, and their changes between like cases by 106%, which missed. The worst are its only two of transition metals: Ti(NMe2)4 with NH3 is ten million times too slow, for no known reason, and Fe(CO)4 with H2, which changes spin, 20,000 times too fast. Its 20 activation energies are off by 7 kJ/mol (42%), which missed. In that order CCSD(T), which lacks that Ti case, is off by 6%, 16%, elevenfold, eightfold and 21%. Four more cases have no calculated rate. Nearly all the rates are of silanes and germanes, and none is of Mo, W, Ru, Rh or Ir, nor of an exchange between centres, a silylation, an addition to an oxo or a transfer of O.", "In 47 random cases with a rate, most of them small, a separate search from other random starts gave one over ten times higher in 1 (2%), by 300,000 times, and over ten times lower in 2.", "DFT refines only the potential's lowest saddle for a stage, unless that fails. "], "molecules": {"MoCp(CO)(NO)": {"repeated": "So it was repeated in ωB97X-V, which gave any structure and vibrations here. ", "spin": "singlet", "other_spins_over_it_kJ_mol": {"triplet": {"ωB97M-V": 16.7, "PW6B95-D3(BJ)": 25.8, "PBE0-D3(BJ)": 17.0, "r²SCAN-D4": 19.1}}, "charges_e": ["Mo +0.43"], "dipole_D": 4.11, "symmetry_number": 1}, "SiH2Cl2": {"spin": "singlet", "reacting_bonds": ["Si–Cl 2.04 Å, order 1.18"], "charges_e": ["Si +0.35"], "dipole_D": 1.23, "symmetry_number": 2}, "Mo(SiH2Cl)CpCl(CO)(NO)": {"spin": "singlet", "reacting_bonds": ["Mo–Si 2.49 Å, order 0.77", "Mo–Cl 2.46 Å, order 0.77"], "charges_e": ["Mo +0.37"], "dipole_D": 5.78, "symmetry_number": 1}}, "the_parted_bond_in_the_product": "Si–Cl 2.62 Å, order 0.28", "reaction_enthalpy_at_298_K_kJ_mol": {"ωB97M-V": -119.7, "PW6B95-D3(BJ)": -117.9, "PBE0-D3(BJ)": -120.2, "r²SCAN-D4": -113.1, "range": "7.1 kJ/mol, 6% of their mean size", "signs": "agree"}, "of_which_zero_point_kJ_mol": 6.7, "reaction_entropy_at_298_K_J_mol_K": -183.9, "ωB97M-V_reaction_free_energy_at_1_bar_kJ_mol": {"100 °C": -50.5, "200 °C": -31.7, "300 °C": -13.0, "400 °C": 5.6}, "paths": [{"whole_spin": "singlet", "tries": 176, "path": "The lowest found. A lower one may exist.", "stages": [{"saddle_between": "the reactants' complex and the product, by descents on the potential, whose saddle is like this one", "imaginary_mode_cm-1": "98i", "enthalpy_over_the_free_reactants_at_298_K_kJ_mol": {"ωB97M-V": -64.7, "PW6B95-D3(BJ)": -67.6, "PBE0-D3(BJ)": -70.1, "r²SCAN-D4": -66.3, "range": "5.4 kJ/mol, 8% of their mean size", "signs": "agree"}, "of_which_zero_point_kJ_mol": 4.9, "entropy_at_298_K_J_mol_K": -193.5, "parting": ["Si–Cl 2.18 Å, order 0.81"], "forming": ["Mo–Si 2.78 Å, order 0.34", "Mo–Cl 2.50 Å, order 0.52"], "charge_on_the_first_reactants_atoms_e": 0.09, "structure_Å": "Mo 0.00 0.00 0.00; C 0.35 0.67 2.20; H 1.11 0.25 2.85; C -1.03 0.28 2.15; H -1.47 -0.57 2.69; C -1.70 1.11 1.24; H -2.76 1.04 0.97; C -0.76 2.05 0.70; H -0.98 2.85 0.01; C 0.50 1.78 1.32; H 1.43 2.33 1.14; C -1.23 -0.30 -1.55; O -1.93 -0.38 -2.45; N 1.33 0.26 -1.15; O 2.23 0.54 -1.85; Cl 2.86 -3.12 1.83; Si 2.15 -1.68 0.51; H 2.80 -0.50 1.11; H 2.66 -2.01 -0.83; Cl 0.12 -2.46 0.43"}], "lowest_complexes_found": [{"what": "the reactants' complex", "enthalpy_over_the_free_reactants_at_298_K_kJ_mol": {"ωB97M-V": -176.2, "PW6B95-D3(BJ)": -172.2, "PBE0-D3(BJ)": -183.5, "r²SCAN-D4": -176.5, "range": "11.3 kJ/mol, 6% of their mean size", "signs": "agree"}, "entropy_at_298_K_J_mol_K": -185.8, "parting": ["Si–Cl 2.08 Å, order 1.08"], "forming": ["Mo–Si 2.43 Å, order 0.84", "Mo–Cl 3.67 Å, order 0.04"], "other_bonds_between_the_two": ["Mo–H 1.73 Å, order 0.62"], "charge_on_the_first_reactants_atoms_e": 0.24}]}], "rates": {"°C": [100, 200, 300, 400], "log10_rate_constant_cm3_per_molecule_and_s": {"ωB97M-V": [-9.6, -9.7, -10.5, -11.2], "PW6B95-D3(BJ)": [-9.6, -9.6, -10.2, -11.0], "PBE0-D3(BJ)": [-9.6, -9.6, -10.1, -10.8], "r²SCAN-D4": [-9.6, -9.7, -10.3, -11.1], "range": [0.0, 0.1, 0.4, 0.4]}, "ωB97M-V_log10_chance_per_collision": [0.0, -0.2, -1.0, -1.7], "ωB97M-V_limited_at_300_°C_by": "a saddle", "ωB97M-V_tunnelling_factor_at_the_highest_saddle": [1.0, 1.0, 1.0, 1.0]}, "doubts": ["A single product has to lose its energy in collisions, so at a reactor's low pressure the rate can be far lower, or the product may fall apart in another way.", "Some of these results are doubtful; see the notes after them."], "notes_on_the_results": {"doubts": ["Its highest saddle lies below the free reactants in electronic energy, where transition-state theory overstates the rate. No barrier was sought on the way into the complex before it."]}, "run_times": ["search over shapes, conformers and spins, with the learned potential OrbMol-v2, 3 runs (5 to 20 atoms): 13 to 199 s each on 4 vCPUs (AMD EPYC, Intel Xeon).", "ωB97X-D3(BJ) relaxations and vibrations, and single points in four functionals, in PySCF (15 atoms): 5,274 s on 8 vCPUs (AMD EPYC).", "ωB97X-D3(BJ) relaxations and vibrations, and single points in four functionals, in PySCF (5 atoms): 66 s on 4 vCPUs (AMD EPYC).", "ωB97X-D3(BJ) relaxations and vibrations, and single points in four functionals, in PySCF, 2 runs (20 atoms): 3,453 to 13,009 s each on 16 vCPUs (Intel Xeon).", "search for a reaction's path, with the learned potential OrbMol-v2, 2 runs (20 atoms): 473 to 863 s each on 16 vCPUs (AMD EPYC, Intel Xeon).", "ωB97X-D3(BJ) saddle search and vibrations, and single points in four functionals, in PySCF (20 atoms): 2,602 s on 16 vCPUs (AMD EPYC).", "ωB97X-D3(BJ) relaxation of a complex, its vibrations, and single points in four functionals, in PySCF (20 atoms): 3,016 s on 16 vCPUs (AMD EPYC).", "ωB97X-V relaxations and vibrations, and single points in four functionals, in PySCF (15 atoms): 2,384 s on 32 vCPUs (AMD EPYC)."]}